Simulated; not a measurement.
{"series": "Thermal ALD on RuAl(100) with AlH3(N(CH3)3)", "what_changes": "the metal's precursor", "about": "These values are gathered from the members' own records, and the series may have further members that aren't given here. A pair of members is compared in the methods that have both. The methods disagree on it if two put it in opposite orders, each by more than any stated margin, and it's otherwise too close to tell if one is within that margin. Signs are counted likewise. A percentage is null where the mean size is within the margin. Agreement between methods doesn't show that they're right.", "quantities": [{"quantity": "the lowest temperature at which the film grows, limited or not, in K", "methods_and_checks": ["Our own mean-field simulations of thermal ALD on one face of the film, every 25 °C from 50 to 650 °C, with rate constants from plane-wave DFT: rev-vdW-DF2's structures and vibrations, and each functional's single points. Doses are 10 Pa of the precursor for 2 s and 100 Pa of each co-reactant for 10 s. optB88-vdW is close kin to rev-vdW-DF2, and RPBE has no dispersion, which can give a molecule a false barrier to landing. The model has only the film's own surface and buries free carbon only where a quantity says so, so it can miss the decomposition that ends a real window. It assumes that by-products never return, so that an uphill cycle can run, that a dose of Si or B limits itself, and that just one layer of a compound film can react in a cycle, and mixes freely. It also assumes that H and a co-reactant's own species don't crowd the precursor's, though in DFT's layers they do. Many windows rest on that, so a note gives rev-vdW-DF2's value with shared crowding where it differs. Each cycle has its own list of steps, whose choice can change a carbon-bearing precursor's growth hundreds of times, and decide whether there is any. A full layer can jam, since a step's products need their whole size in it, which can give a false lack of growth. Growth can be very sensitive to those sizes: making one residue 7% smaller cut one cycle's a hundredfold, and giving fragments that differ only in H their own sizes, in place of one, moved some onsets by over 200 K, in several functionals alike. Growth counts as the film's where it's near its composition, the precursor doesn't go on depositing with its residues, and no one foreign solid stays favoured, with over one atom a nm² of its foreign elements on the face, through all the doses (in unlimited growth, the precursor's) of the last cycle, or of most of the last ones where they swing. One usually is after some dose, so a real film may be impure. Growth doesn't count as self-limited where a longer dose of the precursor, or of a co-reactant with Al or Zn, was found to raise the deposit steeply, to several layers. All four functionals put every checked deposition from a halide, a carbonyl or RuO4 too far uphill, by about half of its enthalpy's mean size, so a lack of growth, or etching, may be false even where they agree. This model missed our pass mark against published processes (70% of each outcome right, and temperatures within 50 K, better than guessing their median and 75% in order). So did an earlier version, whose cases guided its changes. It ran at its own doses, on flat faces, and is fitted to no case, but wasn't built blind to any. Growth counted, self-limited or not, at any temperature that the paper tried, unless one foreign solid stayed favoured. The figures are rev-vdW-DF2's. Its new cases are too few for a pass. Of 6 processes that grew the metal, it grew it in 3, but all of those are just old cases with one more dose. In 6 that grew an oxide or a nitride, it grew no metal, but nothing else either. For 7 precursors, its temperatures of decomposition were a mean 219 K from the published ones (42% of the absolute temperature; +162 K with its sign), or 120 K (23%; +40 K) if their carbon can become graphite, against 85 K for guessing their median. Many of the published ones are only upper bounds, and one is disputed. On the old cases, which are no test of the changes, it grew the metal in 19 of the 24 that did (RPBE in 4, and rev-vdW-DF2 in 2 if every adsorbate crowds every other), and wrongly in 3 of the 11 that didn't. It was off by 78 K (16%; +58 K) in 18 lowest reported temperatures of growth, against 47 K for guessing, and by 267 K (50%; +255 K) in 8 of decomposition, or 126 K (24%; +37 K) with graphite, against 86 K. Temperatures outside 50 to 650 °C count as those ends, and without graphite 9 of the 15 precursors didn't decompose below 650 °C. Most of the processes that grew the metal burn the ligands of Ru, Rh or Ir, and none confirms the model's growth from a chloride, or of a silicide or an aluminide. The model also missed our pass mark on published processes for Co, Cu, Ni, Pt, W and four nitrides, with no silicide or aluminide among them. They were listed beforehand, but the model was then changed after runs on closely related cycles, and a few weren't calculated. In rev-vdW-DF2 it grew the metal in 13 of 15 that did (7 if every adsorbate crowds every other, and 4 in RPBE), though two of those were only a Cu precursor's own decomposition. The count stayed at 13 until more of nitrogen's steps were added, which made it 14, but that came after these results had been seen, so the gain is no test. It grew the metal in just 2 of 12 more that had been set aside as poorer tests. It grew a conducting nitride in 2 of 10 that did, and only from 450 °C. Of 28 that gave an oxide, another nitride or nothing, it wrongly grew the conductor in 11 (4 with that crowding), and nothing in 14. With O₂ or O₃ as the only co-reactant, all 12 processes of Co, Cu, Ni and W really gave oxides, but it gave the metal in 7. It was off by a mean 122 K (23% of the absolute temperature; +89 K with its sign) in 11 lowest reported temperatures of growth, most of all on the nitrides, against 79 K for guessing their median. In 11 temperatures of decomposition, many only bounds and none on Cu or Ni, it was off by 264 K (51%; +264 K), or 135 K (26%; +84 K) with graphite, against 66 K. Those figures count as 650 °C the 2 that didn't grow below that, and the 7 that didn't decompose (1 with graphite)."], "members": [{"member": "Ru(C6H6)(chd)", "note": "None up to 923 K in rev-vdW-DF2, r²SCAN+rVV10, optB88-vdW and RPBE. Any metal from the precursor by itself grows at this compound face's rates, though it would soon cover the face, so such growth may be false. The precursor's carbon has no sink in the model's main runs, so any that stays shuts the face, and limits the growth by assumption. A lack of deposition by the precursor alone, or a window's upper end, is therefore no sign that it's stable. In the other limit, if its carbon can also become graphite with no barrier, which may be too easy, the precursor alone first goes on depositing at 475 °C in rev-vdW-DF2. Only bare C atoms and chains become graphite, so any other fragments can jam the face, and delay that by over 100 K. No calculated solid limits how fast AlH3 can leave, so that volatility is assumed."}, {"member": "Ru(CO)5", "note": "None up to 923 K in rev-vdW-DF2, r²SCAN+rVV10, optB88-vdW and RPBE. Any metal from the precursor by itself grows at this compound face's rates, though it would soon cover the face, so such growth may be false. The precursor's carbon has no sink in the model's main runs, so any that stays shuts the face, and limits the growth by assumption. A lack of deposition by the precursor alone, or a window's upper end, is therefore no sign that it's stable. In the other limit, if its carbon can also become graphite with no barrier, which may be too easy, the precursor alone first goes on depositing at 425 °C in rev-vdW-DF2. Only bare C atoms and chains become graphite, so any other fragments can jam the face, and delay that by over 100 K. No calculated solid limits how fast AlH3 can leave, so that volatility is assumed."}, {"member": "Ru(EtCp)2", "note": "None up to 923 K in rev-vdW-DF2, r²SCAN+rVV10, optB88-vdW and RPBE. Its outcome depends on steps whose tops weren't found. The precursor's carbon has no sink in the model's main runs, so any that stays shuts the face, and limits the growth by assumption. A lack of deposition by the precursor alone, or a window's upper end, is therefore no sign that it's stable. In the other limit, if its carbon can also become graphite with no barrier, which may be too easy, the precursor alone still stops up to 650 °C in rev-vdW-DF2. Other residues, or fragments that don't reach bare C, can still shut the face, so that is no sign of stability either."}, {"member": "Ru(Me-amd)2(CO)2", "note": "None up to 923 K in rev-vdW-DF2, r²SCAN+rVV10, optB88-vdW and RPBE. Its outcome depends on steps whose tops weren't found. Any metal from the precursor by itself grows at this compound face's rates, though it would soon cover the face, so such growth may be false. As the precursor lands, a ligand already lets go of much of its hold on the metal, so its binding includes that, and its first barriers aren't those of the whole molecule. Whether a search finds such a form is partly chance, and can make similar precursors' binding differ by over 2 eV. The precursor's carbon has no sink in the model's main runs, so any that stays shuts the face, and limits the growth by assumption. A lack of deposition by the precursor alone, or a window's upper end, is therefore no sign that it's stable. In the other limit, if its carbon can also become graphite with no barrier, which may be too easy, the precursor alone first goes on depositing at 400 °C in rev-vdW-DF2. Only bare C atoms and chains become graphite, so any other fragments can jam the face, and delay that by over 100 K. No calculated solid limits how fast AlH3 can leave, so that volatility is assumed."}, {"member": "Ru(acac)2(CO)2", "note": "None up to 923 K in rev-vdW-DF2, r²SCAN+rVV10, optB88-vdW and RPBE. As the precursor lands, a ligand already lets go of much of its hold on the metal, so its binding includes that, and its first barriers aren't those of the whole molecule. Whether a search finds such a form is partly chance, and can make similar precursors' binding differ by over 2 eV. The precursor's carbon has no sink in the model's main runs, so any that stays shuts the face, and limits the growth by assumption. A lack of deposition by the precursor alone, or a window's upper end, is therefore no sign that it's stable. In the other limit, if its carbon can also become graphite with no barrier, which may be too easy, the precursor alone still stops up to 650 °C in rev-vdW-DF2. Other residues, or fragments that don't reach bare C, can still shut the face, so that is no sign of stability either. No calculated solid limits how fast AlH3 can leave, so that volatility is assumed."}, {"member": "Ru(acac)3", "note": "None up to 923 K in rev-vdW-DF2, r²SCAN+rVV10, optB88-vdW and RPBE. The cycles already deposit from 448 K in rev-vdW-DF2 (solid Al2O3), and only the favouring of that solid keeps this from counting. How much of it would form wasn't calculated. The precursor's carbon has no sink in the model's main runs, so any that stays shuts the face, and limits the growth by assumption. A lack of deposition by the precursor alone, or a window's upper end, is therefore no sign that it's stable. In the other limit, if its carbon can also become graphite with no barrier, which may be too easy, the precursor alone still stops up to 650 °C in rev-vdW-DF2. Other residues, or fragments that don't reach bare C, can still shut the face, so that is no sign of stability either. No calculated solid limits how fast AlH3 can leave, so that volatility is assumed. At 125 to 150 and 225 °C in rev-vdW-DF2 the cycles don't settle, but swing, and their mean is given. Such swings need the model's uniform layer, and may not be real. In rev-vdW-DF2 at 250 to 400 °C a dose converts or removes nearly all of the main solid in the one layer within reach, so with a deeper reach it might go on. Near or below the simulated amounts of O*, DFT's layers rebuild the face or react, so their saturation is unsure, and a real face may go on reacting."}, {"member": "Ru(chd)(CO)3", "note": "None up to 923 K in rev-vdW-DF2, r²SCAN+rVV10, optB88-vdW and RPBE. Any metal from the precursor by itself grows at this compound face's rates, though it would soon cover the face, so such growth may be false. The precursor's carbon has no sink in the model's main runs, so any that stays shuts the face, and limits the growth by assumption. A lack of deposition by the precursor alone, or a window's upper end, is therefore no sign that it's stable. In the other limit, if its carbon can also become graphite with no barrier, which may be too easy, the precursor alone first goes on depositing at 425 °C in rev-vdW-DF2. Only bare C atoms and chains become graphite, so any other fragments can jam the face, and delay that by over 100 K. No calculated solid limits how fast AlH3 can leave, so that volatility is assumed. In RPBE the equations couldn't be integrated at some temperatures up to 400 °C, which count as giving no growth."}, {"member": "Ru(dmbd)(CO)3", "note": "None up to 923 K in rev-vdW-DF2, r²SCAN+rVV10, optB88-vdW and RPBE. Any metal from the precursor by itself grows at this compound face's rates, though it would soon cover the face, so such growth may be false. The precursor's carbon has no sink in the model's main runs, so any that stays shuts the face, and limits the growth by assumption. A lack of deposition by the precursor alone, or a window's upper end, is therefore no sign that it's stable. In the other limit, if its carbon can also become graphite with no barrier, which may be too easy, the precursor alone first goes on depositing at 425 °C in rev-vdW-DF2. Only bare C atoms and chains become graphite, so any other fragments can jam the face, and delay that by over 100 K. No calculated solid limits how fast AlH3 can leave, so that volatility is assumed."}, {"member": "Ru(tmm)(CO)3", "note": "None up to 923 K in rev-vdW-DF2, r²SCAN+rVV10, optB88-vdW and RPBE. Any metal from the precursor by itself grows at this compound face's rates, though it would soon cover the face, so such growth may be false. The precursor's carbon has no sink in the model's main runs, so any that stays shuts the face, and limits the growth by assumption. A lack of deposition by the precursor alone, or a window's upper end, is therefore no sign that it's stable. In the other limit, if its carbon can also become graphite with no barrier, which may be too easy, the precursor alone first goes on depositing at 400 °C in rev-vdW-DF2. Only bare C atoms and chains become graphite, so any other fragments can jam the face, and delay that by over 100 K. No calculated solid limits how fast AlH3 can leave, so that volatility is assumed."}, {"member": "Ru3(CO)12", "note": "None up to 923 K in rev-vdW-DF2, r²SCAN+rVV10, optB88-vdW and RPBE. Any metal from the precursor by itself grows at this compound face's rates, though it would soon cover the face, so such growth may be false. The precursor's carbon has no sink in the model's main runs, so any that stays shuts the face, and limits the growth by assumption. A lack of deposition by the precursor alone, or a window's upper end, is therefore no sign that it's stable. In the other limit, if its carbon can also become graphite with no barrier, which may be too easy, the precursor alone first goes on depositing at 425 °C in rev-vdW-DF2. Only bare C atoms and chains become graphite, so any other fragments can jam the face, and delay that by over 100 K. No calculated solid limits how fast AlH3 can leave, so that volatility is assumed."}, {"member": "RuCl4", "note": "None up to 923 K in rev-vdW-DF2, r²SCAN+rVV10 and optB88-vdW. Any metal from the precursor by itself grows at this compound face's rates, though it would soon cover the face, so such growth may be false. No calculated solid limits how fast AlHCl2 can leave, so that volatility is assumed. RuCl3 (which is assumed to be as volatile as RuI3) leaves as fast as its vapour pressure in the model allows at 400 to 600 °C in rev-vdW-DF2; 350 to 600 °C in r²SCAN+rVV10; 425 to 650 °C in optB88-vdW. That rate is an upper bound, and the pressure can be several powers of ten off, so any etching, onset or end of growth there is unsure. Each functional takes free RuCl4 at its own lowest spin, with 0 unpaired electrons in rev-vdW-DF2, but 4 in r²SCAN+rVV10. On the face they all began from rev-vdW-DF2's spin, so one that favours another may bind it too weakly, by up to several tenths of an eV. In rev-vdW-DF2 at 275 to 400 °C a dose converts or removes nearly all of the main solid in the one layer within reach, so with a deeper reach it might go on.", "RPBE": 473.0}, {"member": "RuCp2", "note": "None up to 923 K in rev-vdW-DF2, r²SCAN+rVV10, optB88-vdW and RPBE. The precursor's carbon has no sink in the model's main runs, so any that stays shuts the face, and limits the growth by assumption. A lack of deposition by the precursor alone, or a window's upper end, is therefore no sign that it's stable. In the other limit, if its carbon can also become graphite with no barrier, which may be too easy, the precursor alone first goes on depositing at 525 °C in rev-vdW-DF2. Only bare C atoms and chains become graphite, so any other fragments can jam the face, and delay that by over 100 K."}, {"member": "RuF5", "note": "None up to 923 K in rev-vdW-DF2, r²SCAN+rVV10 and optB88-vdW. No calculated solid limits how fast AlH3, AlHF2 and AlH2F can leave, so that volatility is assumed. AlF or AlF3 or RuF4 (which is assumed to be as volatile as RhF4) leaves as fast as its vapour pressure in the model allows at 375 to 475 °C in rev-vdW-DF2; 150 to 200 and 425 to 650 °C in r²SCAN+rVV10; 150 to 175 and 400 to 550 °C in optB88-vdW; 150 to 175 °C in RPBE. That rate is an upper bound, and the pressure can be several powers of ten off, so any etching, onset or end of growth there is unsure. At 350 °C in optB88-vdW, where no growth is given, Ru starts to deposit within 200 more cycles, though perhaps not as the pure film. A functional was run so long at one temperature at most, so growth may start late at others too. At 350 to 375 °C in rev-vdW-DF2; 375 to 400 °C in optB88-vdW the cycles don't settle, but swing, and their mean is given. Such swings need the model's uniform layer, and may not be real. In rev-vdW-DF2 at 350 to 400 °C a dose converts or removes nearly all of the main solid in the one layer within reach, so with a deeper reach it might go on. Near or below the simulated amounts of F*, DFT's layers rebuild the face or react, so their saturation is unsure, and a real face may go on reacting.", "RPBE": 498.0}, {"member": "RuH2(PF3)4", "note": "None up to 923 K in rev-vdW-DF2, r²SCAN+rVV10, optB88-vdW and RPBE. Any metal from the precursor by itself grows at this compound face's rates, though it would soon cover the face, so such growth may be false. No calculated solid limits how fast AlH3, AlH2F and AlHF2 can leave, so that volatility is assumed. AlF or AlF3 leaves as fast as its vapour pressure in the model allows at 275 to 375 °C in rev-vdW-DF2; 425 to 550 °C in r²SCAN+rVV10; 275 to 350 and 425 °C in optB88-vdW. That rate is an upper bound, and the pressure can be several powers of ten off, so any etching, onset or end of growth there is unsure. In rev-vdW-DF2 at 400 °C a dose converts or removes nearly all of the main solid in the one layer within reach, so with a deeper reach it might go on."}, {"member": "RuO4", "note": "None up to 923 K in rev-vdW-DF2, r²SCAN+rVV10, optB88-vdW and RPBE. Near or below the simulated amounts of O*, DFT's layers rebuild the face or react, so their saturation is unsure, and a real face may go on reacting."}, {"member": "[RuCl2(CO)3]2", "note": "None up to 923 K in rev-vdW-DF2, r²SCAN+rVV10, optB88-vdW and RPBE. Any metal from the precursor by itself grows at this compound face's rates, though it would soon cover the face, so such growth may be false. The precursor's carbon has no sink in the model's main runs, so any that stays shuts the face, and limits the growth by assumption. A lack of deposition by the precursor alone, or a window's upper end, is therefore no sign that it's stable. In the other limit, if its carbon can also become graphite with no barrier, which may be too easy, the precursor alone first goes on depositing at 475 °C in rev-vdW-DF2. Only bare C atoms and chains become graphite, so any other fragments can jam the face, and delay that by over 100 K. No calculated solid limits how fast AlH3 can leave, so that volatility is assumed."}]}, {"quantity": "the lowest temperature at which the precursor by itself goes on depositing its metal, or a carbide, nitride, oxide or phosphide of it, in K", "methods_and_checks": ["Our own mean-field simulations of thermal ALD on one face of the film, every 25 °C from 50 to 650 °C, with rate constants from plane-wave DFT: rev-vdW-DF2's structures and vibrations, and each functional's single points. Doses are 10 Pa of the precursor for 2 s and 100 Pa of each co-reactant for 10 s. optB88-vdW is close kin to rev-vdW-DF2, and RPBE has no dispersion, which can give a molecule a false barrier to landing. The model has only the film's own surface and buries free carbon only where a quantity says so, so it can miss the decomposition that ends a real window. It assumes that by-products never return, so that an uphill cycle can run, that a dose of Si or B limits itself, and that just one layer of a compound film can react in a cycle, and mixes freely. It also assumes that H and a co-reactant's own species don't crowd the precursor's, though in DFT's layers they do. Many windows rest on that, so a note gives rev-vdW-DF2's value with shared crowding where it differs. Each cycle has its own list of steps, whose choice can change a carbon-bearing precursor's growth hundreds of times, and decide whether there is any. A full layer can jam, since a step's products need their whole size in it, which can give a false lack of growth. Growth can be very sensitive to those sizes: making one residue 7% smaller cut one cycle's a hundredfold, and giving fragments that differ only in H their own sizes, in place of one, moved some onsets by over 200 K, in several functionals alike. Growth counts as the film's where it's near its composition, the precursor doesn't go on depositing with its residues, and no one foreign solid stays favoured, with over one atom a nm² of its foreign elements on the face, through all the doses (in unlimited growth, the precursor's) of the last cycle, or of most of the last ones where they swing. One usually is after some dose, so a real film may be impure. Growth doesn't count as self-limited where a longer dose of the precursor, or of a co-reactant with Al or Zn, was found to raise the deposit steeply, to several layers. All four functionals put every checked deposition from a halide, a carbonyl or RuO4 too far uphill, by about half of its enthalpy's mean size, so a lack of growth, or etching, may be false even where they agree. This model missed our pass mark against published processes (70% of each outcome right, and temperatures within 50 K, better than guessing their median and 75% in order). So did an earlier version, whose cases guided its changes. It ran at its own doses, on flat faces, and is fitted to no case, but wasn't built blind to any. Growth counted, self-limited or not, at any temperature that the paper tried, unless one foreign solid stayed favoured. The figures are rev-vdW-DF2's. Its new cases are too few for a pass. Of 6 processes that grew the metal, it grew it in 3, but all of those are just old cases with one more dose. In 6 that grew an oxide or a nitride, it grew no metal, but nothing else either. For 7 precursors, its temperatures of decomposition were a mean 219 K from the published ones (42% of the absolute temperature; +162 K with its sign), or 120 K (23%; +40 K) if their carbon can become graphite, against 85 K for guessing their median. Many of the published ones are only upper bounds, and one is disputed. On the old cases, which are no test of the changes, it grew the metal in 19 of the 24 that did (RPBE in 4, and rev-vdW-DF2 in 2 if every adsorbate crowds every other), and wrongly in 3 of the 11 that didn't. It was off by 78 K (16%; +58 K) in 18 lowest reported temperatures of growth, against 47 K for guessing, and by 267 K (50%; +255 K) in 8 of decomposition, or 126 K (24%; +37 K) with graphite, against 86 K. Temperatures outside 50 to 650 °C count as those ends, and without graphite 9 of the 15 precursors didn't decompose below 650 °C. Most of the processes that grew the metal burn the ligands of Ru, Rh or Ir, and none confirms the model's growth from a chloride, or of a silicide or an aluminide. The model also missed our pass mark on published processes for Co, Cu, Ni, Pt, W and four nitrides, with no silicide or aluminide among them. They were listed beforehand, but the model was then changed after runs on closely related cycles, and a few weren't calculated. In rev-vdW-DF2 it grew the metal in 13 of 15 that did (7 if every adsorbate crowds every other, and 4 in RPBE), though two of those were only a Cu precursor's own decomposition. The count stayed at 13 until more of nitrogen's steps were added, which made it 14, but that came after these results had been seen, so the gain is no test. It grew the metal in just 2 of 12 more that had been set aside as poorer tests. It grew a conducting nitride in 2 of 10 that did, and only from 450 °C. Of 28 that gave an oxide, another nitride or nothing, it wrongly grew the conductor in 11 (4 with that crowding), and nothing in 14. With O₂ or O₃ as the only co-reactant, all 12 processes of Co, Cu, Ni and W really gave oxides, but it gave the metal in 7. It was off by a mean 122 K (23% of the absolute temperature; +89 K with its sign) in 11 lowest reported temperatures of growth, most of all on the nitrides, against 79 K for guessing their median. In 11 temperatures of decomposition, many only bounds and none on Cu or Ni, it was off by 264 K (51%; +264 K), or 135 K (26%; +84 K) with graphite, against 66 K. Those figures count as 650 °C the 2 that didn't grow below that, and the 7 that didn't decompose (1 with graphite)."], "members": [{"member": "Ru(C6H6)(chd)", "note": "No temperature can be given in r²SCAN+rVV10 and RPBE. Any metal from the precursor by itself grows at this compound face's rates, though it would soon cover the face, so such growth may be false. The precursor's carbon has no sink in the model's main runs, so any that stays shuts the face, and limits the growth by assumption. A lack of deposition by the precursor alone, or a window's upper end, is therefore no sign that it's stable. In the other limit, if its carbon can also become graphite with no barrier, which may be too easy, the precursor alone first goes on depositing at 475 °C in rev-vdW-DF2. Only bare C atoms and chains become graphite, so any other fragments can jam the face, and delay that by over 100 K.", "rev-vdW-DF2": 873.0, "optB88-vdW": 848.0}, {"member": "Ru(CO)5", "note": "Any metal from the precursor by itself grows at this compound face's rates, though it would soon cover the face, so such growth may be false. The precursor's carbon has no sink in the model's main runs, so any that stays shuts the face, and limits the growth by assumption. A lack of deposition by the precursor alone, or a window's upper end, is therefore no sign that it's stable. In the other limit, if its carbon can also become graphite with no barrier, which may be too easy, the precursor alone first goes on depositing at 425 °C in rev-vdW-DF2. Only bare C atoms and chains become graphite, so any other fragments can jam the face, and delay that by over 100 K.", "rev-vdW-DF2": 698.0, "r²SCAN+rVV10": 773.0, "optB88-vdW": 698.0, "RPBE": 798.0}, {"member": "Ru(EtCp)2", "note": "No temperature can be given in rev-vdW-DF2, r²SCAN+rVV10, optB88-vdW and RPBE. Its outcome depends on steps whose tops weren't found. The precursor's carbon has no sink in the model's main runs, so any that stays shuts the face, and limits the growth by assumption. A lack of deposition by the precursor alone, or a window's upper end, is therefore no sign that it's stable. In the other limit, if its carbon can also become graphite with no barrier, which may be too easy, the precursor alone still stops up to 650 °C in rev-vdW-DF2. Other residues, or fragments that don't reach bare C, can still shut the face, so that is no sign of stability either."}, {"member": "Ru(Me-amd)2(CO)2", "note": "No temperature can be given in RPBE. Its outcome depends on steps whose tops weren't found. Any metal from the precursor by itself grows at this compound face's rates, though it would soon cover the face, so such growth may be false. As the precursor lands, a ligand already lets go of much of its hold on the metal, so its binding includes that, and its first barriers aren't those of the whole molecule. Whether a search finds such a form is partly chance, and can make similar precursors' binding differ by over 2 eV. The precursor's carbon has no sink in the model's main runs, so any that stays shuts the face, and limits the growth by assumption. A lack of deposition by the precursor alone, or a window's upper end, is therefore no sign that it's stable. In the other limit, if its carbon can also become graphite with no barrier, which may be too easy, the precursor alone first goes on depositing at 400 °C in rev-vdW-DF2. Only bare C atoms and chains become graphite, so any other fragments can jam the face, and delay that by over 100 K.", "rev-vdW-DF2": 673.0, "r²SCAN+rVV10": 723.0, "optB88-vdW": 698.0}, {"member": "Ru(acac)2(CO)2", "note": "No temperature can be given in rev-vdW-DF2, r²SCAN+rVV10, optB88-vdW and RPBE. As the precursor lands, a ligand already lets go of much of its hold on the metal, so its binding includes that, and its first barriers aren't those of the whole molecule. Whether a search finds such a form is partly chance, and can make similar precursors' binding differ by over 2 eV. The precursor's carbon has no sink in the model's main runs, so any that stays shuts the face, and limits the growth by assumption. A lack of deposition by the precursor alone, or a window's upper end, is therefore no sign that it's stable. In the other limit, if its carbon can also become graphite with no barrier, which may be too easy, the precursor alone still stops up to 650 °C in rev-vdW-DF2. Other residues, or fragments that don't reach bare C, can still shut the face, so that is no sign of stability either."}, {"member": "Ru(acac)3", "note": "No temperature can be given in rev-vdW-DF2, r²SCAN+rVV10, optB88-vdW and RPBE. The precursor's carbon has no sink in the model's main runs, so any that stays shuts the face, and limits the growth by assumption. A lack of deposition by the precursor alone, or a window's upper end, is therefore no sign that it's stable. In the other limit, if its carbon can also become graphite with no barrier, which may be too easy, the precursor alone still stops up to 650 °C in rev-vdW-DF2. Other residues, or fragments that don't reach bare C, can still shut the face, so that is no sign of stability either. Near or below the simulated amounts of O*, DFT's layers rebuild the face or react, so their saturation is unsure, and a real face may go on reacting."}, {"member": "Ru(chd)(CO)3", "note": "No temperature can be given in RPBE. Any metal from the precursor by itself grows at this compound face's rates, though it would soon cover the face, so such growth may be false. The precursor's carbon has no sink in the model's main runs, so any that stays shuts the face, and limits the growth by assumption. A lack of deposition by the precursor alone, or a window's upper end, is therefore no sign that it's stable. In the other limit, if its carbon can also become graphite with no barrier, which may be too easy, the precursor alone first goes on depositing at 425 °C in rev-vdW-DF2. Only bare C atoms and chains become graphite, so any other fragments can jam the face, and delay that by over 100 K. In RPBE the equations couldn't be integrated at some temperatures up to 400 °C, which count as giving no growth.", "rev-vdW-DF2": 698.0, "r²SCAN+rVV10": 773.0, "optB88-vdW": 698.0}, {"member": "Ru(dmbd)(CO)3", "note": "No temperature can be given in RPBE. Any metal from the precursor by itself grows at this compound face's rates, though it would soon cover the face, so such growth may be false. The precursor's carbon has no sink in the model's main runs, so any that stays shuts the face, and limits the growth by assumption. A lack of deposition by the precursor alone, or a window's upper end, is therefore no sign that it's stable. In the other limit, if its carbon can also become graphite with no barrier, which may be too easy, the precursor alone first goes on depositing at 425 °C in rev-vdW-DF2. Only bare C atoms and chains become graphite, so any other fragments can jam the face, and delay that by over 100 K.", "rev-vdW-DF2": 698.0, "r²SCAN+rVV10": 773.0, "optB88-vdW": 698.0}, {"member": "Ru(tmm)(CO)3", "note": "With shared crowding, 698 K. Any metal from the precursor by itself grows at this compound face's rates, though it would soon cover the face, so such growth may be false. The precursor's carbon has no sink in the model's main runs, so any that stays shuts the face, and limits the growth by assumption. A lack of deposition by the precursor alone, or a window's upper end, is therefore no sign that it's stable. In the other limit, if its carbon can also become graphite with no barrier, which may be too easy, the precursor alone first goes on depositing at 400 °C in rev-vdW-DF2. Only bare C atoms and chains become graphite, so any other fragments can jam the face, and delay that by over 100 K.", "rev-vdW-DF2": 673.0, "r²SCAN+rVV10": 698.0, "optB88-vdW": 698.0, "RPBE": 823.0}, {"member": "Ru3(CO)12", "note": "Any metal from the precursor by itself grows at this compound face's rates, though it would soon cover the face, so such growth may be false. The precursor's carbon has no sink in the model's main runs, so any that stays shuts the face, and limits the growth by assumption. A lack of deposition by the precursor alone, or a window's upper end, is therefore no sign that it's stable. In the other limit, if its carbon can also become graphite with no barrier, which may be too easy, the precursor alone first goes on depositing at 425 °C in rev-vdW-DF2. Only bare C atoms and chains become graphite, so any other fragments can jam the face, and delay that by over 100 K.", "rev-vdW-DF2": 698.0, "r²SCAN+rVV10": 773.0, "optB88-vdW": 698.0, "RPBE": 798.0}, {"member": "RuCl4", "note": "Any metal from the precursor by itself grows at this compound face's rates, though it would soon cover the face, so such growth may be false. RuCl3 (which is assumed to be as volatile as RuI3) leaves as fast as its vapour pressure in the model allows at 400 to 600 °C in rev-vdW-DF2; 350 to 600 °C in r²SCAN+rVV10; 425 to 650 °C in optB88-vdW. That rate is an upper bound, and the pressure can be several powers of ten off, so any etching, onset or end of growth there is unsure. Each functional takes free RuCl4 at its own lowest spin, with 0 unpaired electrons in rev-vdW-DF2, but 4 in r²SCAN+rVV10. On the face they all began from rev-vdW-DF2's spin, so one that favours another may bind it too weakly, by up to several tenths of an eV.", "rev-vdW-DF2": 548.0, "optB88-vdW": 548.0, "RPBE": 473.0}, {"member": "RuCp2", "note": "No temperature can be given in rev-vdW-DF2, r²SCAN+rVV10, optB88-vdW and RPBE. The precursor's carbon has no sink in the model's main runs, so any that stays shuts the face, and limits the growth by assumption. A lack of deposition by the precursor alone, or a window's upper end, is therefore no sign that it's stable. In the other limit, if its carbon can also become graphite with no barrier, which may be too easy, the precursor alone first goes on depositing at 525 °C in rev-vdW-DF2. Only bare C atoms and chains become graphite, so any other fragments can jam the face, and delay that by over 100 K."}, {"member": "RuF5", "note": "None up to 923 K in rev-vdW-DF2, r²SCAN+rVV10, optB88-vdW and RPBE. AlF or AlF3 or RuF4 (which is assumed to be as volatile as RhF4) leaves as fast as its vapour pressure in the model allows at 375 °C in rev-vdW-DF2; 175 and 475 to 525 °C in r²SCAN+rVV10; 150 to 175 and 425 °C in optB88-vdW. That rate is an upper bound, and the pressure can be several powers of ten off, so any etching, onset or end of growth there is unsure. Near or below the simulated amounts of F*, DFT's layers rebuild the face or react, so their saturation is unsure, and a real face may go on reacting."}, {"member": "RuH2(PF3)4", "note": "None up to 923 K in RPBE. With shared crowding, 698 K. Any metal from the precursor by itself grows at this compound face's rates, though it would soon cover the face, so such growth may be false. AlF3 leaves as fast as its vapour pressure in the model allows at 425 °C in optB88-vdW. That rate is an upper bound, and the pressure can be several powers of ten off, so any etching, onset or end of growth there is unsure.", "rev-vdW-DF2": 673.0, "r²SCAN+rVV10": 723.0, "optB88-vdW": 798.0}, {"member": "RuO4", "note": "None up to 923 K in rev-vdW-DF2, r²SCAN+rVV10, optB88-vdW and RPBE. Near or below the simulated amounts of O*, DFT's layers rebuild the face or react, so their saturation is unsure, and a real face may go on reacting."}, {"member": "[RuCl2(CO)3]2", "note": "Any metal from the precursor by itself grows at this compound face's rates, though it would soon cover the face, so such growth may be false. The precursor's carbon has no sink in the model's main runs, so any that stays shuts the face, and limits the growth by assumption. A lack of deposition by the precursor alone, or a window's upper end, is therefore no sign that it's stable. In the other limit, if its carbon can also become graphite with no barrier, which may be too easy, the precursor alone first goes on depositing at 475 °C in rev-vdW-DF2. Only bare C atoms and chains become graphite, so any other fragments can jam the face, and delay that by over 100 K.", "rev-vdW-DF2": 748.0, "r²SCAN+rVV10": 798.0, "optB88-vdW": 798.0, "RPBE": 848.0}]}, {"quantity": "the lowest temperature at which one dose of the precursor by itself leaves a C atom a nm² in broken ligands, in K", "methods_and_checks": ["Our own mean-field simulations of thermal ALD on one face of the film, every 25 °C from 50 to 650 °C, with rate constants from plane-wave DFT: rev-vdW-DF2's structures and vibrations, and each functional's single points. Doses are 10 Pa of the precursor for 2 s and 100 Pa of each co-reactant for 10 s. optB88-vdW is close kin to rev-vdW-DF2, and RPBE has no dispersion, which can give a molecule a false barrier to landing. The model has only the film's own surface and buries free carbon only where a quantity says so, so it can miss the decomposition that ends a real window. It assumes that by-products never return, so that an uphill cycle can run, that a dose of Si or B limits itself, and that just one layer of a compound film can react in a cycle, and mixes freely. It also assumes that H and a co-reactant's own species don't crowd the precursor's, though in DFT's layers they do. Many windows rest on that, so a note gives rev-vdW-DF2's value with shared crowding where it differs. Each cycle has its own list of steps, whose choice can change a carbon-bearing precursor's growth hundreds of times, and decide whether there is any. A full layer can jam, since a step's products need their whole size in it, which can give a false lack of growth. Growth can be very sensitive to those sizes: making one residue 7% smaller cut one cycle's a hundredfold, and giving fragments that differ only in H their own sizes, in place of one, moved some onsets by over 200 K, in several functionals alike. Growth counts as the film's where it's near its composition, the precursor doesn't go on depositing with its residues, and no one foreign solid stays favoured, with over one atom a nm² of its foreign elements on the face, through all the doses (in unlimited growth, the precursor's) of the last cycle, or of most of the last ones where they swing. One usually is after some dose, so a real film may be impure. Growth doesn't count as self-limited where a longer dose of the precursor, or of a co-reactant with Al or Zn, was found to raise the deposit steeply, to several layers. All four functionals put every checked deposition from a halide, a carbonyl or RuO4 too far uphill, by about half of its enthalpy's mean size, so a lack of growth, or etching, may be false even where they agree. This model missed our pass mark against published processes (70% of each outcome right, and temperatures within 50 K, better than guessing their median and 75% in order). So did an earlier version, whose cases guided its changes. It ran at its own doses, on flat faces, and is fitted to no case, but wasn't built blind to any. Growth counted, self-limited or not, at any temperature that the paper tried, unless one foreign solid stayed favoured. The figures are rev-vdW-DF2's. Its new cases are too few for a pass. Of 6 processes that grew the metal, it grew it in 3, but all of those are just old cases with one more dose. In 6 that grew an oxide or a nitride, it grew no metal, but nothing else either. For 7 precursors, its temperatures of decomposition were a mean 219 K from the published ones (42% of the absolute temperature; +162 K with its sign), or 120 K (23%; +40 K) if their carbon can become graphite, against 85 K for guessing their median. Many of the published ones are only upper bounds, and one is disputed. On the old cases, which are no test of the changes, it grew the metal in 19 of the 24 that did (RPBE in 4, and rev-vdW-DF2 in 2 if every adsorbate crowds every other), and wrongly in 3 of the 11 that didn't. It was off by 78 K (16%; +58 K) in 18 lowest reported temperatures of growth, against 47 K for guessing, and by 267 K (50%; +255 K) in 8 of decomposition, or 126 K (24%; +37 K) with graphite, against 86 K. Temperatures outside 50 to 650 °C count as those ends, and without graphite 9 of the 15 precursors didn't decompose below 650 °C. Most of the processes that grew the metal burn the ligands of Ru, Rh or Ir, and none confirms the model's growth from a chloride, or of a silicide or an aluminide. The model also missed our pass mark on published processes for Co, Cu, Ni, Pt, W and four nitrides, with no silicide or aluminide among them. They were listed beforehand, but the model was then changed after runs on closely related cycles, and a few weren't calculated. In rev-vdW-DF2 it grew the metal in 13 of 15 that did (7 if every adsorbate crowds every other, and 4 in RPBE), though two of those were only a Cu precursor's own decomposition. The count stayed at 13 until more of nitrogen's steps were added, which made it 14, but that came after these results had been seen, so the gain is no test. It grew the metal in just 2 of 12 more that had been set aside as poorer tests. It grew a conducting nitride in 2 of 10 that did, and only from 450 °C. Of 28 that gave an oxide, another nitride or nothing, it wrongly grew the conductor in 11 (4 with that crowding), and nothing in 14. With O₂ or O₃ as the only co-reactant, all 12 processes of Co, Cu, Ni and W really gave oxides, but it gave the metal in 7. It was off by a mean 122 K (23% of the absolute temperature; +89 K with its sign) in 11 lowest reported temperatures of growth, most of all on the nitrides, against 79 K for guessing their median. In 11 temperatures of decomposition, many only bounds and none on Cu or Ni, it was off by 264 K (51%; +264 K), or 135 K (26%; +84 K) with graphite, against 66 K. Those figures count as 650 °C the 2 that didn't grow below that, and the 7 that didn't decompose (1 with graphite)."], "members": [{"member": "Ru(C6H6)(chd)", "note": "None up to 923 K in RPBE. Perhaps lower in rev-vdW-DF2 and optB88-vdW. Any metal from the precursor by itself grows at this compound face's rates, though it would soon cover the face, so such growth may be false. The precursor's carbon has no sink in the model's main runs, so any that stays shuts the face, and limits the growth by assumption. A lack of deposition by the precursor alone, or a window's upper end, is therefore no sign that it's stable. In the other limit, if its carbon can also become graphite with no barrier, which may be too easy, the precursor alone first goes on depositing at 475 °C in rev-vdW-DF2. Only bare C atoms and chains become graphite, so any other fragments can jam the face, and delay that by over 100 K.", "rev-vdW-DF2": 323.0, "r²SCAN+rVV10": 848.0, "optB88-vdW": 323.0}, {"member": "Ru(CO)5", "note": "None up to 923 K in rev-vdW-DF2, r²SCAN+rVV10, optB88-vdW and RPBE. Any metal from the precursor by itself grows at this compound face's rates, though it would soon cover the face, so such growth may be false. The precursor's carbon has no sink in the model's main runs, so any that stays shuts the face, and limits the growth by assumption. A lack of deposition by the precursor alone, or a window's upper end, is therefore no sign that it's stable. In the other limit, if its carbon can also become graphite with no barrier, which may be too easy, the precursor alone first goes on depositing at 425 °C in rev-vdW-DF2. Only bare C atoms and chains become graphite, so any other fragments can jam the face, and delay that by over 100 K."}, {"member": "Ru(EtCp)2", "note": "None up to 923 K in rev-vdW-DF2, r²SCAN+rVV10, optB88-vdW and RPBE. Its outcome depends on steps whose tops weren't found. The precursor's carbon has no sink in the model's main runs, so any that stays shuts the face, and limits the growth by assumption. A lack of deposition by the precursor alone, or a window's upper end, is therefore no sign that it's stable. In the other limit, if its carbon can also become graphite with no barrier, which may be too easy, the precursor alone still stops up to 650 °C in rev-vdW-DF2. Other residues, or fragments that don't reach bare C, can still shut the face, so that is no sign of stability either."}, {"member": "Ru(Me-amd)2(CO)2", "note": "None up to 923 K in RPBE. Its outcome depends on steps whose tops weren't found. Any metal from the precursor by itself grows at this compound face's rates, though it would soon cover the face, so such growth may be false. As the precursor lands, a ligand already lets go of much of its hold on the metal, so its binding includes that, and its first barriers aren't those of the whole molecule. Whether a search finds such a form is partly chance, and can make similar precursors' binding differ by over 2 eV. The precursor's carbon has no sink in the model's main runs, so any that stays shuts the face, and limits the growth by assumption. A lack of deposition by the precursor alone, or a window's upper end, is therefore no sign that it's stable. In the other limit, if its carbon can also become graphite with no barrier, which may be too easy, the precursor alone first goes on depositing at 400 °C in rev-vdW-DF2. Only bare C atoms and chains become graphite, so any other fragments can jam the face, and delay that by over 100 K.", "rev-vdW-DF2": 523.0, "optB88-vdW": 548.0}, {"member": "Ru(acac)2(CO)2", "note": "Perhaps lower in rev-vdW-DF2, r²SCAN+rVV10, optB88-vdW and RPBE. As the precursor lands, a ligand already lets go of much of its hold on the metal, so its binding includes that, and its first barriers aren't those of the whole molecule. Whether a search finds such a form is partly chance, and can make similar precursors' binding differ by over 2 eV. The precursor's carbon has no sink in the model's main runs, so any that stays shuts the face, and limits the growth by assumption. A lack of deposition by the precursor alone, or a window's upper end, is therefore no sign that it's stable. In the other limit, if its carbon can also become graphite with no barrier, which may be too easy, the precursor alone still stops up to 650 °C in rev-vdW-DF2. Other residues, or fragments that don't reach bare C, can still shut the face, so that is no sign of stability either.", "rev-vdW-DF2": 323.0, "r²SCAN+rVV10": 323.0, "optB88-vdW": 323.0, "RPBE": 323.0}, {"member": "Ru(acac)3", "note": "Perhaps lower in rev-vdW-DF2, r²SCAN+rVV10 and optB88-vdW. The precursor's carbon has no sink in the model's main runs, so any that stays shuts the face, and limits the growth by assumption. A lack of deposition by the precursor alone, or a window's upper end, is therefore no sign that it's stable. In the other limit, if its carbon can also become graphite with no barrier, which may be too easy, the precursor alone still stops up to 650 °C in rev-vdW-DF2. Other residues, or fragments that don't reach bare C, can still shut the face, so that is no sign of stability either. Near or below the simulated amounts of O*, DFT's layers rebuild the face or react, so their saturation is unsure, and a real face may go on reacting.", "rev-vdW-DF2": 323.0, "r²SCAN+rVV10": 323.0, "optB88-vdW": 323.0, "RPBE": 348.0}, {"member": "Ru(chd)(CO)3", "note": "None up to 923 K in rev-vdW-DF2, r²SCAN+rVV10, optB88-vdW and RPBE. Any metal from the precursor by itself grows at this compound face's rates, though it would soon cover the face, so such growth may be false. The precursor's carbon has no sink in the model's main runs, so any that stays shuts the face, and limits the growth by assumption. A lack of deposition by the precursor alone, or a window's upper end, is therefore no sign that it's stable. In the other limit, if its carbon can also become graphite with no barrier, which may be too easy, the precursor alone first goes on depositing at 425 °C in rev-vdW-DF2. Only bare C atoms and chains become graphite, so any other fragments can jam the face, and delay that by over 100 K. In RPBE the equations couldn't be integrated at some temperatures up to 400 °C, which count as giving no growth."}, {"member": "Ru(dmbd)(CO)3", "note": "None up to 923 K in RPBE. Any metal from the precursor by itself grows at this compound face's rates, though it would soon cover the face, so such growth may be false. The precursor's carbon has no sink in the model's main runs, so any that stays shuts the face, and limits the growth by assumption. A lack of deposition by the precursor alone, or a window's upper end, is therefore no sign that it's stable. In the other limit, if its carbon can also become graphite with no barrier, which may be too easy, the precursor alone first goes on depositing at 425 °C in rev-vdW-DF2. Only bare C atoms and chains become graphite, so any other fragments can jam the face, and delay that by over 100 K."}, {"member": "Ru(tmm)(CO)3", "note": "None up to 923 K in RPBE. With shared crowding, 673 K. Any metal from the precursor by itself grows at this compound face's rates, though it would soon cover the face, so such growth may be false. The precursor's carbon has no sink in the model's main runs, so any that stays shuts the face, and limits the growth by assumption. A lack of deposition by the precursor alone, or a window's upper end, is therefore no sign that it's stable. In the other limit, if its carbon can also become graphite with no barrier, which may be too easy, the precursor alone first goes on depositing at 400 °C in rev-vdW-DF2. Only bare C atoms and chains become graphite, so any other fragments can jam the face, and delay that by over 100 K.", "r²SCAN+rVV10": 698.0}, {"member": "Ru3(CO)12", "note": "None up to 923 K in rev-vdW-DF2, r²SCAN+rVV10, optB88-vdW and RPBE. Any metal from the precursor by itself grows at this compound face's rates, though it would soon cover the face, so such growth may be false. The precursor's carbon has no sink in the model's main runs, so any that stays shuts the face, and limits the growth by assumption. A lack of deposition by the precursor alone, or a window's upper end, is therefore no sign that it's stable. In the other limit, if its carbon can also become graphite with no barrier, which may be too easy, the precursor alone first goes on depositing at 425 °C in rev-vdW-DF2. Only bare C atoms and chains become graphite, so any other fragments can jam the face, and delay that by over 100 K."}, {"member": "RuCp2", "note": "None up to 923 K in RPBE. The precursor's carbon has no sink in the model's main runs, so any that stays shuts the face, and limits the growth by assumption. A lack of deposition by the precursor alone, or a window's upper end, is therefore no sign that it's stable. In the other limit, if its carbon can also become graphite with no barrier, which may be too easy, the precursor alone first goes on depositing at 525 °C in rev-vdW-DF2. Only bare C atoms and chains become graphite, so any other fragments can jam the face, and delay that by over 100 K.", "rev-vdW-DF2": 723.0, "r²SCAN+rVV10": 748.0, "optB88-vdW": 623.0}, {"member": "[RuCl2(CO)3]2", "note": "None up to 923 K in rev-vdW-DF2, r²SCAN+rVV10, optB88-vdW and RPBE. Any metal from the precursor by itself grows at this compound face's rates, though it would soon cover the face, so such growth may be false. The precursor's carbon has no sink in the model's main runs, so any that stays shuts the face, and limits the growth by assumption. A lack of deposition by the precursor alone, or a window's upper end, is therefore no sign that it's stable. In the other limit, if its carbon can also become graphite with no barrier, which may be too easy, the precursor alone first goes on depositing at 475 °C in rev-vdW-DF2. Only bare C atoms and chains become graphite, so any other fragments can jam the face, and delay that by over 100 K."}]}, {"quantity": "the lowest temperature at which the precursor by itself goes on depositing if its carbon can also become graphite with no barrier, in K", "methods_and_checks": ["Our own mean-field simulations of thermal ALD on one face of the film, every 25 °C from 50 to 650 °C, with rate constants from plane-wave DFT: rev-vdW-DF2's structures and vibrations, and each functional's single points. Doses are 10 Pa of the precursor for 2 s and 100 Pa of each co-reactant for 10 s. optB88-vdW is close kin to rev-vdW-DF2, and RPBE has no dispersion, which can give a molecule a false barrier to landing. The model has only the film's own surface and buries free carbon only where a quantity says so, so it can miss the decomposition that ends a real window. It assumes that by-products never return, so that an uphill cycle can run, that a dose of Si or B limits itself, and that just one layer of a compound film can react in a cycle, and mixes freely. It also assumes that H and a co-reactant's own species don't crowd the precursor's, though in DFT's layers they do. Many windows rest on that, so a note gives rev-vdW-DF2's value with shared crowding where it differs. Each cycle has its own list of steps, whose choice can change a carbon-bearing precursor's growth hundreds of times, and decide whether there is any. A full layer can jam, since a step's products need their whole size in it, which can give a false lack of growth. Growth can be very sensitive to those sizes: making one residue 7% smaller cut one cycle's a hundredfold, and giving fragments that differ only in H their own sizes, in place of one, moved some onsets by over 200 K, in several functionals alike. Growth counts as the film's where it's near its composition, the precursor doesn't go on depositing with its residues, and no one foreign solid stays favoured, with over one atom a nm² of its foreign elements on the face, through all the doses (in unlimited growth, the precursor's) of the last cycle, or of most of the last ones where they swing. One usually is after some dose, so a real film may be impure. Growth doesn't count as self-limited where a longer dose of the precursor, or of a co-reactant with Al or Zn, was found to raise the deposit steeply, to several layers. All four functionals put every checked deposition from a halide, a carbonyl or RuO4 too far uphill, by about half of its enthalpy's mean size, so a lack of growth, or etching, may be false even where they agree. This model missed our pass mark against published processes (70% of each outcome right, and temperatures within 50 K, better than guessing their median and 75% in order). So did an earlier version, whose cases guided its changes. It ran at its own doses, on flat faces, and is fitted to no case, but wasn't built blind to any. Growth counted, self-limited or not, at any temperature that the paper tried, unless one foreign solid stayed favoured. The figures are rev-vdW-DF2's. Its new cases are too few for a pass. Of 6 processes that grew the metal, it grew it in 3, but all of those are just old cases with one more dose. In 6 that grew an oxide or a nitride, it grew no metal, but nothing else either. For 7 precursors, its temperatures of decomposition were a mean 219 K from the published ones (42% of the absolute temperature; +162 K with its sign), or 120 K (23%; +40 K) if their carbon can become graphite, against 85 K for guessing their median. Many of the published ones are only upper bounds, and one is disputed. On the old cases, which are no test of the changes, it grew the metal in 19 of the 24 that did (RPBE in 4, and rev-vdW-DF2 in 2 if every adsorbate crowds every other), and wrongly in 3 of the 11 that didn't. It was off by 78 K (16%; +58 K) in 18 lowest reported temperatures of growth, against 47 K for guessing, and by 267 K (50%; +255 K) in 8 of decomposition, or 126 K (24%; +37 K) with graphite, against 86 K. Temperatures outside 50 to 650 °C count as those ends, and without graphite 9 of the 15 precursors didn't decompose below 650 °C. Most of the processes that grew the metal burn the ligands of Ru, Rh or Ir, and none confirms the model's growth from a chloride, or of a silicide or an aluminide. The model also missed our pass mark on published processes for Co, Cu, Ni, Pt, W and four nitrides, with no silicide or aluminide among them. They were listed beforehand, but the model was then changed after runs on closely related cycles, and a few weren't calculated. In rev-vdW-DF2 it grew the metal in 13 of 15 that did (7 if every adsorbate crowds every other, and 4 in RPBE), though two of those were only a Cu precursor's own decomposition. The count stayed at 13 until more of nitrogen's steps were added, which made it 14, but that came after these results had been seen, so the gain is no test. It grew the metal in just 2 of 12 more that had been set aside as poorer tests. It grew a conducting nitride in 2 of 10 that did, and only from 450 °C. Of 28 that gave an oxide, another nitride or nothing, it wrongly grew the conductor in 11 (4 with that crowding), and nothing in 14. With O₂ or O₃ as the only co-reactant, all 12 processes of Co, Cu, Ni and W really gave oxides, but it gave the metal in 7. It was off by a mean 122 K (23% of the absolute temperature; +89 K with its sign) in 11 lowest reported temperatures of growth, most of all on the nitrides, against 79 K for guessing their median. In 11 temperatures of decomposition, many only bounds and none on Cu or Ni, it was off by 264 K (51%; +264 K), or 135 K (26%; +84 K) with graphite, against 66 K. Those figures count as 650 °C the 2 that didn't grow below that, and the 7 that didn't decompose (1 with graphite)."], "members": [{"member": "Ru(C6H6)(chd)", "note": "No temperature can be given in r²SCAN+rVV10 and RPBE. Any metal from the precursor by itself grows at this compound face's rates, though it would soon cover the face, so such growth may be false. The precursor's carbon has no sink in the model's main runs, so any that stays shuts the face, and limits the growth by assumption. A lack of deposition by the precursor alone, or a window's upper end, is therefore no sign that it's stable. In the other limit, if its carbon can also become graphite with no barrier, which may be too easy, the precursor alone first goes on depositing at 475 °C in rev-vdW-DF2. Only bare C atoms and chains become graphite, so any other fragments can jam the face, and delay that by over 100 K.", "rev-vdW-DF2": 748.0, "optB88-vdW": 723.0}, {"member": "Ru(CO)5", "note": "Any metal from the precursor by itself grows at this compound face's rates, though it would soon cover the face, so such growth may be false. The precursor's carbon has no sink in the model's main runs, so any that stays shuts the face, and limits the growth by assumption. A lack of deposition by the precursor alone, or a window's upper end, is therefore no sign that it's stable. In the other limit, if its carbon can also become graphite with no barrier, which may be too easy, the precursor alone first goes on depositing at 425 °C in rev-vdW-DF2. Only bare C atoms and chains become graphite, so any other fragments can jam the face, and delay that by over 100 K.", "rev-vdW-DF2": 698.0, "r²SCAN+rVV10": 773.0, "optB88-vdW": 698.0, "RPBE": 798.0}, {"member": "Ru(EtCp)2", "note": "No temperature can be given in rev-vdW-DF2, r²SCAN+rVV10, optB88-vdW and RPBE. Its outcome depends on steps whose tops weren't found. The precursor's carbon has no sink in the model's main runs, so any that stays shuts the face, and limits the growth by assumption. A lack of deposition by the precursor alone, or a window's upper end, is therefore no sign that it's stable. In the other limit, if its carbon can also become graphite with no barrier, which may be too easy, the precursor alone still stops up to 650 °C in rev-vdW-DF2. Other residues, or fragments that don't reach bare C, can still shut the face, so that is no sign of stability either."}, {"member": "Ru(Me-amd)2(CO)2", "note": "No temperature can be given in RPBE. Its outcome depends on steps whose tops weren't found. Any metal from the precursor by itself grows at this compound face's rates, though it would soon cover the face, so such growth may be false. As the precursor lands, a ligand already lets go of much of its hold on the metal, so its binding includes that, and its first barriers aren't those of the whole molecule. Whether a search finds such a form is partly chance, and can make similar precursors' binding differ by over 2 eV. The precursor's carbon has no sink in the model's main runs, so any that stays shuts the face, and limits the growth by assumption. A lack of deposition by the precursor alone, or a window's upper end, is therefore no sign that it's stable. In the other limit, if its carbon can also become graphite with no barrier, which may be too easy, the precursor alone first goes on depositing at 400 °C in rev-vdW-DF2. Only bare C atoms and chains become graphite, so any other fragments can jam the face, and delay that by over 100 K.", "rev-vdW-DF2": 673.0, "r²SCAN+rVV10": 723.0, "optB88-vdW": 698.0}, {"member": "Ru(acac)2(CO)2", "note": "No temperature can be given in rev-vdW-DF2, r²SCAN+rVV10 and optB88-vdW. As the precursor lands, a ligand already lets go of much of its hold on the metal, so its binding includes that, and its first barriers aren't those of the whole molecule. Whether a search finds such a form is partly chance, and can make similar precursors' binding differ by over 2 eV. The precursor's carbon has no sink in the model's main runs, so any that stays shuts the face, and limits the growth by assumption. A lack of deposition by the precursor alone, or a window's upper end, is therefore no sign that it's stable. In the other limit, if its carbon can also become graphite with no barrier, which may be too easy, the precursor alone still stops up to 650 °C in rev-vdW-DF2. Other residues, or fragments that don't reach bare C, can still shut the face, so that is no sign of stability either.", "RPBE": 898.0}, {"member": "Ru(acac)3", "note": "No temperature can be given in rev-vdW-DF2, r²SCAN+rVV10, optB88-vdW and RPBE. With shared crowding, 923 K. The precursor's carbon has no sink in the model's main runs, so any that stays shuts the face, and limits the growth by assumption. A lack of deposition by the precursor alone, or a window's upper end, is therefore no sign that it's stable. In the other limit, if its carbon can also become graphite with no barrier, which may be too easy, the precursor alone still stops up to 650 °C in rev-vdW-DF2. Other residues, or fragments that don't reach bare C, can still shut the face, so that is no sign of stability either. Near or below the simulated amounts of O*, DFT's layers rebuild the face or react, so their saturation is unsure, and a real face may go on reacting."}, {"member": "Ru(chd)(CO)3", "note": "No temperature can be given in RPBE. Any metal from the precursor by itself grows at this compound face's rates, though it would soon cover the face, so such growth may be false. The precursor's carbon has no sink in the model's main runs, so any that stays shuts the face, and limits the growth by assumption. A lack of deposition by the precursor alone, or a window's upper end, is therefore no sign that it's stable. In the other limit, if its carbon can also become graphite with no barrier, which may be too easy, the precursor alone first goes on depositing at 425 °C in rev-vdW-DF2. Only bare C atoms and chains become graphite, so any other fragments can jam the face, and delay that by over 100 K. In RPBE the equations couldn't be integrated at some temperatures up to 400 °C, which count as giving no growth.", "rev-vdW-DF2": 698.0, "r²SCAN+rVV10": 773.0, "optB88-vdW": 698.0}, {"member": "Ru(dmbd)(CO)3", "note": "No temperature can be given in RPBE. Any metal from the precursor by itself grows at this compound face's rates, though it would soon cover the face, so such growth may be false. The precursor's carbon has no sink in the model's main runs, so any that stays shuts the face, and limits the growth by assumption. A lack of deposition by the precursor alone, or a window's upper end, is therefore no sign that it's stable. In the other limit, if its carbon can also become graphite with no barrier, which may be too easy, the precursor alone first goes on depositing at 425 °C in rev-vdW-DF2. Only bare C atoms and chains become graphite, so any other fragments can jam the face, and delay that by over 100 K.", "rev-vdW-DF2": 698.0, "r²SCAN+rVV10": 773.0, "optB88-vdW": 698.0}, {"member": "Ru(tmm)(CO)3", "note": "With shared crowding, 698 K. Any metal from the precursor by itself grows at this compound face's rates, though it would soon cover the face, so such growth may be false. The precursor's carbon has no sink in the model's main runs, so any that stays shuts the face, and limits the growth by assumption. A lack of deposition by the precursor alone, or a window's upper end, is therefore no sign that it's stable. In the other limit, if its carbon can also become graphite with no barrier, which may be too easy, the precursor alone first goes on depositing at 400 °C in rev-vdW-DF2. Only bare C atoms and chains become graphite, so any other fragments can jam the face, and delay that by over 100 K.", "rev-vdW-DF2": 673.0, "r²SCAN+rVV10": 698.0, "optB88-vdW": 698.0, "RPBE": 823.0}, {"member": "Ru3(CO)12", "note": "Any metal from the precursor by itself grows at this compound face's rates, though it would soon cover the face, so such growth may be false. The precursor's carbon has no sink in the model's main runs, so any that stays shuts the face, and limits the growth by assumption. A lack of deposition by the precursor alone, or a window's upper end, is therefore no sign that it's stable. In the other limit, if its carbon can also become graphite with no barrier, which may be too easy, the precursor alone first goes on depositing at 425 °C in rev-vdW-DF2. Only bare C atoms and chains become graphite, so any other fragments can jam the face, and delay that by over 100 K.", "rev-vdW-DF2": 698.0, "r²SCAN+rVV10": 773.0, "optB88-vdW": 698.0, "RPBE": 798.0}, {"member": "RuCp2", "note": "No temperature can be given in RPBE. The precursor's carbon has no sink in the model's main runs, so any that stays shuts the face, and limits the growth by assumption. A lack of deposition by the precursor alone, or a window's upper end, is therefore no sign that it's stable. In the other limit, if its carbon can also become graphite with no barrier, which may be too easy, the precursor alone first goes on depositing at 525 °C in rev-vdW-DF2. Only bare C atoms and chains become graphite, so any other fragments can jam the face, and delay that by over 100 K.", "rev-vdW-DF2": 798.0, "r²SCAN+rVV10": 848.0, "optB88-vdW": 748.0}, {"member": "[RuCl2(CO)3]2", "note": "Any metal from the precursor by itself grows at this compound face's rates, though it would soon cover the face, so such growth may be false. The precursor's carbon has no sink in the model's main runs, so any that stays shuts the face, and limits the growth by assumption. A lack of deposition by the precursor alone, or a window's upper end, is therefore no sign that it's stable. In the other limit, if its carbon can also become graphite with no barrier, which may be too easy, the precursor alone first goes on depositing at 475 °C in rev-vdW-DF2. Only bare C atoms and chains become graphite, so any other fragments can jam the face, and delay that by over 100 K.", "rev-vdW-DF2": 748.0, "r²SCAN+rVV10": 798.0, "optB88-vdW": 798.0, "RPBE": 848.0}], "agreement": {"margin": 25.0, "all methods but RPBE": {"on_each_member's_sign": {"agree": 9, "disagree": 0}, "on_each_pair's_order": {"agree": 8, "disagree": 1, "too_close_to_tell": 27}}, "all methods": {"on_each_member's_sign": {"agree": 9, "disagree": 0}, "on_each_pair's_order": {"agree": 7, "disagree": 1, "too_close_to_tell": 28}}, "optB88-vdW against rev-vdW-DF2": {"on_each_member's_sign": {"agree": 9, "disagree": 0}, "on_each_pair's_order": {"agree": 12, "disagree": 1, "too_close_to_tell": 23}, "mean_difference": 2.78, "mean_absolute_difference_as_percent_of_the_mean_size": 2.7, "mean_absolute_difference_in_changes_between_members_as_percent_of_their_mean_size": 72.7}, "r²SCAN+rVV10 against rev-vdW-DF2": {"on_each_member's_sign": {"agree": 8, "disagree": 0}, "on_each_pair's_order": {"agree": 9, "disagree": 0, "too_close_to_tell": 19}, "mean_difference": 59.4, "mean_absolute_difference_as_percent_of_the_mean_size": 8.4, "mean_absolute_difference_in_changes_between_members_as_percent_of_their_mean_size": 46.0}, "RPBE against rev-vdW-DF2": {"on_each_member's_sign": {"agree": 4, "disagree": 0}, "on_each_pair's_order": {"agree": 2, "disagree": 0, "too_close_to_tell": 4}, "mean_difference": 112.0, "mean_absolute_difference_as_percent_of_the_mean_size": 16.0, "mean_absolute_difference_in_changes_between_members_as_percent_of_their_mean_size": 66.7}}}, {"quantity": "the width of the film's window of self-limited growth up to 400 °C, in K (25 for each temperature in it)", "methods_and_checks": ["Our own mean-field simulations of thermal ALD on one face of the film, every 25 °C from 50 to 650 °C, with rate constants from plane-wave DFT: rev-vdW-DF2's structures and vibrations, and each functional's single points. Doses are 10 Pa of the precursor for 2 s and 100 Pa of each co-reactant for 10 s. optB88-vdW is close kin to rev-vdW-DF2, and RPBE has no dispersion, which can give a molecule a false barrier to landing. The model has only the film's own surface and buries free carbon only where a quantity says so, so it can miss the decomposition that ends a real window. It assumes that by-products never return, so that an uphill cycle can run, that a dose of Si or B limits itself, and that just one layer of a compound film can react in a cycle, and mixes freely. It also assumes that H and a co-reactant's own species don't crowd the precursor's, though in DFT's layers they do. Many windows rest on that, so a note gives rev-vdW-DF2's value with shared crowding where it differs. Each cycle has its own list of steps, whose choice can change a carbon-bearing precursor's growth hundreds of times, and decide whether there is any. A full layer can jam, since a step's products need their whole size in it, which can give a false lack of growth. Growth can be very sensitive to those sizes: making one residue 7% smaller cut one cycle's a hundredfold, and giving fragments that differ only in H their own sizes, in place of one, moved some onsets by over 200 K, in several functionals alike. Growth counts as the film's where it's near its composition, the precursor doesn't go on depositing with its residues, and no one foreign solid stays favoured, with over one atom a nm² of its foreign elements on the face, through all the doses (in unlimited growth, the precursor's) of the last cycle, or of most of the last ones where they swing. One usually is after some dose, so a real film may be impure. Growth doesn't count as self-limited where a longer dose of the precursor, or of a co-reactant with Al or Zn, was found to raise the deposit steeply, to several layers. All four functionals put every checked deposition from a halide, a carbonyl or RuO4 too far uphill, by about half of its enthalpy's mean size, so a lack of growth, or etching, may be false even where they agree. This model missed our pass mark against published processes (70% of each outcome right, and temperatures within 50 K, better than guessing their median and 75% in order). So did an earlier version, whose cases guided its changes. It ran at its own doses, on flat faces, and is fitted to no case, but wasn't built blind to any. Growth counted, self-limited or not, at any temperature that the paper tried, unless one foreign solid stayed favoured. The figures are rev-vdW-DF2's. Its new cases are too few for a pass. Of 6 processes that grew the metal, it grew it in 3, but all of those are just old cases with one more dose. In 6 that grew an oxide or a nitride, it grew no metal, but nothing else either. For 7 precursors, its temperatures of decomposition were a mean 219 K from the published ones (42% of the absolute temperature; +162 K with its sign), or 120 K (23%; +40 K) if their carbon can become graphite, against 85 K for guessing their median. Many of the published ones are only upper bounds, and one is disputed. On the old cases, which are no test of the changes, it grew the metal in 19 of the 24 that did (RPBE in 4, and rev-vdW-DF2 in 2 if every adsorbate crowds every other), and wrongly in 3 of the 11 that didn't. It was off by 78 K (16%; +58 K) in 18 lowest reported temperatures of growth, against 47 K for guessing, and by 267 K (50%; +255 K) in 8 of decomposition, or 126 K (24%; +37 K) with graphite, against 86 K. Temperatures outside 50 to 650 °C count as those ends, and without graphite 9 of the 15 precursors didn't decompose below 650 °C. Most of the processes that grew the metal burn the ligands of Ru, Rh or Ir, and none confirms the model's growth from a chloride, or of a silicide or an aluminide. The model also missed our pass mark on published processes for Co, Cu, Ni, Pt, W and four nitrides, with no silicide or aluminide among them. They were listed beforehand, but the model was then changed after runs on closely related cycles, and a few weren't calculated. In rev-vdW-DF2 it grew the metal in 13 of 15 that did (7 if every adsorbate crowds every other, and 4 in RPBE), though two of those were only a Cu precursor's own decomposition. The count stayed at 13 until more of nitrogen's steps were added, which made it 14, but that came after these results had been seen, so the gain is no test. It grew the metal in just 2 of 12 more that had been set aside as poorer tests. It grew a conducting nitride in 2 of 10 that did, and only from 450 °C. Of 28 that gave an oxide, another nitride or nothing, it wrongly grew the conductor in 11 (4 with that crowding), and nothing in 14. With O₂ or O₃ as the only co-reactant, all 12 processes of Co, Cu, Ni and W really gave oxides, but it gave the metal in 7. It was off by a mean 122 K (23% of the absolute temperature; +89 K with its sign) in 11 lowest reported temperatures of growth, most of all on the nitrides, against 79 K for guessing their median. In 11 temperatures of decomposition, many only bounds and none on Cu or Ni, it was off by 264 K (51%; +264 K), or 135 K (26%; +84 K) with graphite, against 66 K. Those figures count as 650 °C the 2 that didn't grow below that, and the 7 that didn't decompose (1 with graphite)."], "members": [{"member": "Ru(C6H6)(chd)", "note": "Any metal from the precursor by itself grows at this compound face's rates, though it would soon cover the face, so such growth may be false. The precursor's carbon has no sink in the model's main runs, so any that stays shuts the face, and limits the growth by assumption. A lack of deposition by the precursor alone, or a window's upper end, is therefore no sign that it's stable. In the other limit, if its carbon can also become graphite with no barrier, which may be too easy, the precursor alone first goes on depositing at 475 °C in rev-vdW-DF2. Only bare C atoms and chains become graphite, so any other fragments can jam the face, and delay that by over 100 K. No calculated solid limits how fast AlH3 can leave, so that volatility is assumed.", "rev-vdW-DF2": 0.0, "r²SCAN+rVV10": 0.0, "optB88-vdW": 0.0, "RPBE": 0.0}, {"member": "Ru(CO)5", "note": "Any metal from the precursor by itself grows at this compound face's rates, though it would soon cover the face, so such growth may be false. The precursor's carbon has no sink in the model's main runs, so any that stays shuts the face, and limits the growth by assumption. A lack of deposition by the precursor alone, or a window's upper end, is therefore no sign that it's stable. In the other limit, if its carbon can also become graphite with no barrier, which may be too easy, the precursor alone first goes on depositing at 425 °C in rev-vdW-DF2. Only bare C atoms and chains become graphite, so any other fragments can jam the face, and delay that by over 100 K. No calculated solid limits how fast AlH3 can leave, so that volatility is assumed.", "rev-vdW-DF2": 0.0, "r²SCAN+rVV10": 0.0, "optB88-vdW": 0.0, "RPBE": 0.0}, {"member": "Ru(EtCp)2", "note": "Its outcome depends on steps whose tops weren't found. The precursor's carbon has no sink in the model's main runs, so any that stays shuts the face, and limits the growth by assumption. A lack of deposition by the precursor alone, or a window's upper end, is therefore no sign that it's stable. In the other limit, if its carbon can also become graphite with no barrier, which may be too easy, the precursor alone still stops up to 650 °C in rev-vdW-DF2. Other residues, or fragments that don't reach bare C, can still shut the face, so that is no sign of stability either.", "rev-vdW-DF2": 0.0, "r²SCAN+rVV10": 0.0, "optB88-vdW": 0.0, "RPBE": 0.0}, {"member": "Ru(Me-amd)2(CO)2", "note": "Its outcome depends on steps whose tops weren't found. Any metal from the precursor by itself grows at this compound face's rates, though it would soon cover the face, so such growth may be false. As the precursor lands, a ligand already lets go of much of its hold on the metal, so its binding includes that, and its first barriers aren't those of the whole molecule. Whether a search finds such a form is partly chance, and can make similar precursors' binding differ by over 2 eV. The precursor's carbon has no sink in the model's main runs, so any that stays shuts the face, and limits the growth by assumption. A lack of deposition by the precursor alone, or a window's upper end, is therefore no sign that it's stable. In the other limit, if its carbon can also become graphite with no barrier, which may be too easy, the precursor alone first goes on depositing at 400 °C in rev-vdW-DF2. Only bare C atoms and chains become graphite, so any other fragments can jam the face, and delay that by over 100 K. No calculated solid limits how fast AlH3 can leave, so that volatility is assumed.", "rev-vdW-DF2": 0.0, "r²SCAN+rVV10": 0.0, "optB88-vdW": 0.0, "RPBE": 0.0}, {"member": "Ru(acac)2(CO)2", "note": "As the precursor lands, a ligand already lets go of much of its hold on the metal, so its binding includes that, and its first barriers aren't those of the whole molecule. Whether a search finds such a form is partly chance, and can make similar precursors' binding differ by over 2 eV. The precursor's carbon has no sink in the model's main runs, so any that stays shuts the face, and limits the growth by assumption. A lack of deposition by the precursor alone, or a window's upper end, is therefore no sign that it's stable. In the other limit, if its carbon can also become graphite with no barrier, which may be too easy, the precursor alone still stops up to 650 °C in rev-vdW-DF2. Other residues, or fragments that don't reach bare C, can still shut the face, so that is no sign of stability either. No calculated solid limits how fast AlH3 can leave, so that volatility is assumed.", "rev-vdW-DF2": 0.0, "r²SCAN+rVV10": 0.0, "optB88-vdW": 0.0, "RPBE": 0.0}, {"member": "Ru(acac)3", "note": "The precursor's carbon has no sink in the model's main runs, so any that stays shuts the face, and limits the growth by assumption. A lack of deposition by the precursor alone, or a window's upper end, is therefore no sign that it's stable. In the other limit, if its carbon can also become graphite with no barrier, which may be too easy, the precursor alone still stops up to 650 °C in rev-vdW-DF2. Other residues, or fragments that don't reach bare C, can still shut the face, so that is no sign of stability either. No calculated solid limits how fast AlH3 can leave, so that volatility is assumed. At 125 to 150 and 225 °C in rev-vdW-DF2 the cycles don't settle, but swing, and their mean is given. Such swings need the model's uniform layer, and may not be real. In rev-vdW-DF2 at 250 to 400 °C a dose converts or removes nearly all of the main solid in the one layer within reach, so with a deeper reach it might go on. Near or below the simulated amounts of O*, DFT's layers rebuild the face or react, so their saturation is unsure, and a real face may go on reacting.", "rev-vdW-DF2": 0.0, "r²SCAN+rVV10": 0.0, "optB88-vdW": 0.0, "RPBE": 0.0}, {"member": "Ru(chd)(CO)3", "note": "Any metal from the precursor by itself grows at this compound face's rates, though it would soon cover the face, so such growth may be false. The precursor's carbon has no sink in the model's main runs, so any that stays shuts the face, and limits the growth by assumption. A lack of deposition by the precursor alone, or a window's upper end, is therefore no sign that it's stable. In the other limit, if its carbon can also become graphite with no barrier, which may be too easy, the precursor alone first goes on depositing at 425 °C in rev-vdW-DF2. Only bare C atoms and chains become graphite, so any other fragments can jam the face, and delay that by over 100 K. No calculated solid limits how fast AlH3 can leave, so that volatility is assumed. In RPBE the equations couldn't be integrated at some temperatures up to 400 °C, which count as giving no growth.", "rev-vdW-DF2": 0.0, "r²SCAN+rVV10": 0.0, "optB88-vdW": 0.0, "RPBE": 0.0}, {"member": "Ru(dmbd)(CO)3", "note": "Any metal from the precursor by itself grows at this compound face's rates, though it would soon cover the face, so such growth may be false. The precursor's carbon has no sink in the model's main runs, so any that stays shuts the face, and limits the growth by assumption. A lack of deposition by the precursor alone, or a window's upper end, is therefore no sign that it's stable. In the other limit, if its carbon can also become graphite with no barrier, which may be too easy, the precursor alone first goes on depositing at 425 °C in rev-vdW-DF2. Only bare C atoms and chains become graphite, so any other fragments can jam the face, and delay that by over 100 K. No calculated solid limits how fast AlH3 can leave, so that volatility is assumed.", "rev-vdW-DF2": 0.0, "r²SCAN+rVV10": 0.0, "optB88-vdW": 0.0, "RPBE": 0.0}, {"member": "Ru(tmm)(CO)3", "note": "Any metal from the precursor by itself grows at this compound face's rates, though it would soon cover the face, so such growth may be false. The precursor's carbon has no sink in the model's main runs, so any that stays shuts the face, and limits the growth by assumption. A lack of deposition by the precursor alone, or a window's upper end, is therefore no sign that it's stable. In the other limit, if its carbon can also become graphite with no barrier, which may be too easy, the precursor alone first goes on depositing at 400 °C in rev-vdW-DF2. Only bare C atoms and chains become graphite, so any other fragments can jam the face, and delay that by over 100 K. No calculated solid limits how fast AlH3 can leave, so that volatility is assumed.", "rev-vdW-DF2": 0.0, "r²SCAN+rVV10": 0.0, "optB88-vdW": 0.0, "RPBE": 0.0}, {"member": "Ru3(CO)12", "note": "Any metal from the precursor by itself grows at this compound face's rates, though it would soon cover the face, so such growth may be false. The precursor's carbon has no sink in the model's main runs, so any that stays shuts the face, and limits the growth by assumption. A lack of deposition by the precursor alone, or a window's upper end, is therefore no sign that it's stable. In the other limit, if its carbon can also become graphite with no barrier, which may be too easy, the precursor alone first goes on depositing at 425 °C in rev-vdW-DF2. Only bare C atoms and chains become graphite, so any other fragments can jam the face, and delay that by over 100 K. No calculated solid limits how fast AlH3 can leave, so that volatility is assumed.", "rev-vdW-DF2": 0.0, "r²SCAN+rVV10": 0.0, "optB88-vdW": 0.0, "RPBE": 0.0}, {"member": "RuCl4", "note": "Any metal from the precursor by itself grows at this compound face's rates, though it would soon cover the face, so such growth may be false. No calculated solid limits how fast AlHCl2 can leave, so that volatility is assumed. RuCl3 (which is assumed to be as volatile as RuI3) leaves as fast as its vapour pressure in the model allows at 400 to 600 °C in rev-vdW-DF2; 350 to 600 °C in r²SCAN+rVV10; 425 to 650 °C in optB88-vdW. That rate is an upper bound, and the pressure can be several powers of ten off, so any etching, onset or end of growth there is unsure. Each functional takes free RuCl4 at its own lowest spin, with 0 unpaired electrons in rev-vdW-DF2, but 4 in r²SCAN+rVV10. On the face they all began from rev-vdW-DF2's spin, so one that favours another may bind it too weakly, by up to several tenths of an eV. In rev-vdW-DF2 at 275 to 400 °C a dose converts or removes nearly all of the main solid in the one layer within reach, so with a deeper reach it might go on.", "rev-vdW-DF2": 0.0, "r²SCAN+rVV10": 0.0, "optB88-vdW": 0.0, "RPBE": 0.0}, {"member": "RuCp2", "note": "The precursor's carbon has no sink in the model's main runs, so any that stays shuts the face, and limits the growth by assumption. A lack of deposition by the precursor alone, or a window's upper end, is therefore no sign that it's stable. In the other limit, if its carbon can also become graphite with no barrier, which may be too easy, the precursor alone first goes on depositing at 525 °C in rev-vdW-DF2. Only bare C atoms and chains become graphite, so any other fragments can jam the face, and delay that by over 100 K.", "rev-vdW-DF2": 0.0, "r²SCAN+rVV10": 0.0, "optB88-vdW": 0.0, "RPBE": 0.0}, {"member": "RuF5", "note": "No calculated solid limits how fast AlH3, AlHF2 and AlH2F can leave, so that volatility is assumed. AlF or AlF3 or RuF4 (which is assumed to be as volatile as RhF4) leaves as fast as its vapour pressure in the model allows at 375 to 475 °C in rev-vdW-DF2; 150 to 200 and 425 to 650 °C in r²SCAN+rVV10; 150 to 175 and 400 to 550 °C in optB88-vdW; 150 to 175 °C in RPBE. That rate is an upper bound, and the pressure can be several powers of ten off, so any etching, onset or end of growth there is unsure. At 350 °C in optB88-vdW, where no growth is given, Ru starts to deposit within 200 more cycles, though perhaps not as the pure film. A functional was run so long at one temperature at most, so growth may start late at others too. At 350 to 375 °C in rev-vdW-DF2; 375 to 400 °C in optB88-vdW the cycles don't settle, but swing, and their mean is given. Such swings need the model's uniform layer, and may not be real. In rev-vdW-DF2 at 350 to 400 °C a dose converts or removes nearly all of the main solid in the one layer within reach, so with a deeper reach it might go on. Near or below the simulated amounts of F*, DFT's layers rebuild the face or react, so their saturation is unsure, and a real face may go on reacting.", "rev-vdW-DF2": 0.0, "r²SCAN+rVV10": 0.0, "optB88-vdW": 0.0, "RPBE": 0.0}, {"member": "RuH2(PF3)4", "note": "Any metal from the precursor by itself grows at this compound face's rates, though it would soon cover the face, so such growth may be false. No calculated solid limits how fast AlH3, AlH2F and AlHF2 can leave, so that volatility is assumed. AlF or AlF3 leaves as fast as its vapour pressure in the model allows at 275 to 375 °C in rev-vdW-DF2; 425 to 550 °C in r²SCAN+rVV10; 275 to 350 and 425 °C in optB88-vdW. That rate is an upper bound, and the pressure can be several powers of ten off, so any etching, onset or end of growth there is unsure. In rev-vdW-DF2 at 400 °C a dose converts or removes nearly all of the main solid in the one layer within reach, so with a deeper reach it might go on.", "rev-vdW-DF2": 0.0, "r²SCAN+rVV10": 0.0, "optB88-vdW": 0.0, "RPBE": 0.0}, {"member": "RuO4", "note": "Near or below the simulated amounts of O*, DFT's layers rebuild the face or react, so their saturation is unsure, and a real face may go on reacting.", "rev-vdW-DF2": 0.0, "r²SCAN+rVV10": 0.0, "optB88-vdW": 0.0, "RPBE": 0.0}, {"member": "[RuCl2(CO)3]2", "note": "Any metal from the precursor by itself grows at this compound face's rates, though it would soon cover the face, so such growth may be false. The precursor's carbon has no sink in the model's main runs, so any that stays shuts the face, and limits the growth by assumption. A lack of deposition by the precursor alone, or a window's upper end, is therefore no sign that it's stable. In the other limit, if its carbon can also become graphite with no barrier, which may be too easy, the precursor alone first goes on depositing at 475 °C in rev-vdW-DF2. Only bare C atoms and chains become graphite, so any other fragments can jam the face, and delay that by over 100 K. No calculated solid limits how fast AlH3 can leave, so that volatility is assumed.", "rev-vdW-DF2": 0.0, "r²SCAN+rVV10": 0.0, "optB88-vdW": 0.0, "RPBE": 0.0}], "agreement": {"margin": 25.0, "all methods but RPBE": {"on_each_member's_sign": {"agree": 0, "disagree": 0, "too_close_to_tell": 16}, "on_each_pair's_order": {"agree": 0, "disagree": 0, "too_close_to_tell": 120}}, "all methods": {"on_each_member's_sign": {"agree": 0, "disagree": 0, "too_close_to_tell": 16}, "on_each_pair's_order": {"agree": 0, "disagree": 0, "too_close_to_tell": 120}}, "r²SCAN+rVV10 against rev-vdW-DF2": {"on_each_member's_sign": {"agree": 0, "disagree": 0, "too_close_to_tell": 16}, "on_each_pair's_order": {"agree": 0, "disagree": 0, "too_close_to_tell": 120}, "mean_difference": 0.0, "mean_absolute_difference_as_percent_of_the_mean_size": null, "mean_absolute_difference_in_changes_between_members_as_percent_of_their_mean_size": null}, "optB88-vdW against rev-vdW-DF2": {"on_each_member's_sign": {"agree": 0, "disagree": 0, "too_close_to_tell": 16}, "on_each_pair's_order": {"agree": 0, "disagree": 0, "too_close_to_tell": 120}, "mean_difference": 0.0, "mean_absolute_difference_as_percent_of_the_mean_size": null, "mean_absolute_difference_in_changes_between_members_as_percent_of_their_mean_size": null}, "RPBE against rev-vdW-DF2": {"on_each_member's_sign": {"agree": 0, "disagree": 0, "too_close_to_tell": 16}, "on_each_pair's_order": {"agree": 0, "disagree": 0, "too_close_to_tell": 120}, "mean_difference": 0.0, "mean_absolute_difference_as_percent_of_the_mean_size": null, "mean_absolute_difference_in_changes_between_members_as_percent_of_their_mean_size": null}}}]}